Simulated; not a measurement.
{"series": "Adsorption of Cl2 on Si(111)", "what_changes": "how the surface is ended", "about": "These values are gathered from the members' own records, and the series may have further members that aren't given here. A pair of members is compared in the methods that have both. The methods disagree on it if two put it in opposite orders, each by more than any stated margin, and it's otherwise too close to tell if one is within that margin. Signs are counted likewise. A percentage is null where the mean size is within the margin. Agreement between methods doesn't show that they're right.", "quantities": [{"quantity": "adsorption energy, in eV", "methods_and_checks": ["Plane-wave PAW DFT, with one adsorbate in a periodic slab's cell. A learned potential proposed the poses, r²SCAN+rVV10 relaxed the best, and the other functionals took its lowest structure, which they relaxed again on metals and left as it was elsewhere, so another form may be lower in them. Each value is for the lowest structure found in which the adsorbate stays whole, counted from the clean slab and the free adsorbate, and is negative for binding. A member that reacted in every start, or in effect in its lowest structure, is missing. Reactions weren't searched for and no barrier was calculated, so a member with no remark on a lower product may be only metastable too. Members can also differ in their cell, as each one's coverage shows, and unlike surfaces in their slab's thickness and in how fully they're ended."], "members": [{"member": "Si(111), with one CH₃ on each top Si atom", "note": "0.9 per nm²; no bond to the surface; its class is unchecked against measurements; its own record has a doubt", "r²SCAN+rVV10": -0.2, "rev-vdW-DF2": -0.19, "RPBE-D3": -0.19, "HSE06-D3": -0.19}, {"member": "Si(111), with one Cl on each top Si atom", "note": "0.9 per nm²; no bond to the surface; its class is unchecked against measurements", "r²SCAN+rVV10": -0.17, "rev-vdW-DF2": -0.15, "RPBE-D3": -0.14, "HSE06-D3": -0.19, "ωB97M-V": -0.18}, {"member": "Si(111), with one H on each top Si atom", "note": "0.9 per nm²; no bond to the surface; the search also met a lower product of a reaction, at -2.56 eV in r²SCAN+rVV10; its class is unchecked against measurements", "r²SCAN+rVV10": -0.23, "rev-vdW-DF2": -0.25, "RPBE-D3": -0.2, "HSE06-D3": -0.24, "ωB97M-V": -0.14}], "agreement": {"margin": 0.05, "all methods": {"on_each_member's_sign": {"agree": 3, "disagree": 0}, "on_each_pair's_order": {"agree": 0, "disagree": 0, "too_close_to_tell": 3}}, "rev-vdW-DF2 against r²SCAN+rVV10": {"on_each_member's_sign": {"agree": 3, "disagree": 0}, "on_each_pair's_order": {"agree": 1, "disagree": 0, "too_close_to_tell": 2}, "mean_difference": 0.00333, "mean_absolute_difference_as_percent_of_the_mean_size": 8.3, "mean_absolute_difference_in_changes_between_members_as_percent_of_their_mean_size": null}, "RPBE-D3 against r²SCAN+rVV10": {"on_each_member's_sign": {"agree": 3, "disagree": 0}, "on_each_pair's_order": {"agree": 1, "disagree": 0, "too_close_to_tell": 2}, "mean_difference": 0.0233, "mean_absolute_difference_as_percent_of_the_mean_size": 11.7, "mean_absolute_difference_in_changes_between_members_as_percent_of_their_mean_size": null}, "HSE06-D3 against r²SCAN+rVV10": {"on_each_member's_sign": {"agree": 3, "disagree": 0}, "on_each_pair's_order": {"agree": 0, "disagree": 0, "too_close_to_tell": 3}, "mean_difference": -0.00667, "mean_absolute_difference_as_percent_of_the_mean_size": 6.7, "mean_absolute_difference_in_changes_between_members_as_percent_of_their_mean_size": null}, "ωB97M-V against r²SCAN+rVV10": {"on_each_member's_sign": {"agree": 2, "disagree": 0}, "on_each_pair's_order": {"agree": 0, "disagree": 0, "too_close_to_tell": 1}, "mean_difference": 0.04, "mean_absolute_difference_as_percent_of_the_mean_size": 25.0, "mean_absolute_difference_in_changes_between_members_as_percent_of_their_mean_size": 166.7}}}]}